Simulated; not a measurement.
{"formula": "Y8PtIn3", "space_group": "P6_3mc", "property": "Bader charges", "method": {"name": "r²SCAN, with Bader's analysis of the density", "program": "our DFT code", "known_error": "In our tests on over 100 crystals, our DFT code's and VASP's mean charges of an element differed by 0.01 e in the median, and by about 0.3 e at most, in perchlorates, where our DFT code's match a calculation with all the electrons."}, "notes": ["Sites are numbered by element in the order of the structure's list, and are given only where an element's atoms differ by 0.05 e or more.", "A Bader charge is not an oxidation state: in a salt it's usually smaller, and in an alloy it also counts how the atoms share the space.", "Our own script averages the atoms' charges, and gives any maximum of the density on a bond between two like atoms of a non-metal or metalloid to those atoms.", "Electrons between the atoms, as in an electride, count as an atom's unless the density has a maximum there.", "The values leave out spin–orbit coupling."], "caution": "The crystal's structure or ground state is in some doubt; see the notes after the results.", "values": {"mean_charges_e": {"Y": 1.36, "Pt": -3.46, "In": -2.48}, "charges_of_unlike_sites_e": {"Y1": 1.31, "Y2": 1.41, "Y3": 1.37, "Y4": 1.35}, "mean_basin_volumes_Å3": {"Y": 19.7, "Pt": 42.8, "In": 45.1}}, "structure": {"cell": {"a": 10.49, "c": 7.052}, "sites": [["Y", "2a", 0, 0, 0], ["Y", "2b", "1/3", "2/3", 0.1052], ["Y", "6c", 0.1741, 0.8259, 0.7722], ["Y", "6c", 0.4677, 0.5323, 0.4816], ["Pt", "2b", "1/3", "2/3", 0.7107], ["In", "6c", 0.1641, 0.8359, 0.2367]], "relaxed_in": "r²SCAN", "starting_structure": "a guess, made by putting other elements into another crystal's structure, and relaxing or resizing it with learned potentials"}, "ground_state": {"method": "r²SCAN", "program": "our DFT code", "energy_above_hull_meV_per_atom": 0, "magnetic_order": "antiferromagnetic", "kind_of_order_is_decided_in_this_method": false}, "notes_on_the_results": {"notes": ["The remaining notes are on the crystal's structure and ground state.", "The magnetic order is undecided, since the lowest states are too close to rank with confidence. DFT often gives a metal weak moments that the real one lacks, so this one's may not be real."]}, "run_times": {"this_property": ["Our DFT code, r²SCAN single point with Bader charges (48 atoms, 126 k-points, spin-polarised): 31 min on 16 vCPUs (AMD EPYC)."]}}